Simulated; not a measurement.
{"material": "Pnma LaYO₃(110) on P6₃mc InN(10-10)", "family": "junctions of semiconductors and insulators", "design": {"substrate": "InN", "film": "LaYO3", "fit": 1}, "method": "One abrupt interface between two stoichiometric slabs in vacuum, at 0 K, with the film strained to the substrate. Each crystal was relaxed beforehand in r²SCAN+rVV10 in VASP. The learned potential PET-MAD ranked its faces and endings, and with D3 chose the arrangement, and but for a ferromagnet set the film's thinning and inner displacements and each slab's far face, which DFT holds as they are. r²SCAN+rVV10 in our DFT code (PAW, 480 eV, dipole correction) relaxed up to 6 Å on each side of the interface, and the same atoms of each slab alone, for up to three pairs of endings. The values are those of the pair with the highest work of separation less what its two cuts cost in the potential. Band edges are those of the unstrained bulk crystals in HSE06, plus any spin–orbit shift from r²SCAN in VASP, lined up by the atoms' potentials in each slab's middle, and followed to the interface along any field there.", "check_against_measurements": {"summary": "The valence offsets were compared with published measurements on 103 pairs, whatever face was measured, and the conduction offsets on 40, many of them derived from measured gaps. They were 0.91 and 0.93 eV off (root mean square). Half of the valence offsets were within 0.38 eV, but 19 missed by over 1 eV, and the worst by 3.9 eV. Sorted afterwards, those with a face that is said to be made neutral by a partly filled plane, or with a warning of a field, did no better than predicting no change, and those with a gap of over 6 eV were about 1.2 eV off. The work and the dipole are unchecked. About a fifth of the library was added after this comparison: most of its magnets, ordered alloys and semimetals, every crystal of over 24 atoms, and those with Pr, Nd or a noble gas.", "properties": {"valence offset": {"bar": "missed, with a mean error in a change of 0.92 eV, against a bar of 0.35 and 1.76 for predicting no change", "least_change_taken_as_resolved": "0.95 eV"}, "conduction offset": {"bar": "missed, with a mean error in a change of 0.70 eV, against a bar of 0.35 and 1.42 for predicting no change", "least_change_taken_as_resolved": "0.95 eV"}}}, "known_limit": "An outer plane is only partly filled on LaYO₃(110) (which keeps O₂ of a plane of LaO₃). Such a face's bare levels may be far from a real surface's, and so may the line-up where the crystals hardly bond. The comparison with measurements didn't count these among its partly filled polar planes.", "warnings": ["Nothing tests whether the two crystals would react, or whether this interface could be grown. Other faces, endings or oxygen contents can give very different values."], "caution": "Some of these results are doubtful; see the notes after them.", "substrate": {"formula": "InN", "space_group": "P6_3mc", "lattice_lengths_A": [3.54, 3.54, 5.723], "face": "(10-10)", "cells_in_the_ending": 1, "outer_planes_before_relaxing": "InN, InN at 1.0 Å", "hse06_gap_eV": 0.68, "spin_orbit_coupling_included": true, "bare_ionisation_energy_eV": 5.9, "bare_electron_affinity_eV": 5.21}, "film": {"formula": "LaYO3", "space_group": "Pnma", "lattice_lengths_A": [6.075, 8.487, 5.868], "face": "(110)", "cells_in_the_ending": 1, "outer_planes_before_relaxing": "La, O₂ at 0.4 Å, O at 0.9 Å, Y₂ at 1.5 Å", "hse06_gap_eV": 6.36, "spin_orbit_coupling_included": true, "bare_ionisation_energy_eV": 5.25, "bare_electron_affinity_eV": -1.11}, "fit": "1 cell of LaYO₃(110) on 3 of InN(10-10), with [001] along [0001], in 60.8 Å² and 176 atoms; the film is strained by +1.8% and −2.5% in the plane and +0.6% along its normal", "values": {"valence_offset_eV": -1.35, "conduction_offset_eV": 4.32, "work_of_separation_J_per_m2": 1.31, "shortest_distance_across_A": 2.07, "interface_dipole_eV": -2.01, "alignment": "straddling (type I), with the lower conduction edge in InN and the higher valence edge in InN"}, "standard_errors": {}, "definitions": {"valence_offset_eV": "The film's valence edge less the substrate's.", "conduction_offset_eV": "The film's conduction edge less the substrate's.", "work_of_separation_J_per_m2": "The energy to part the interface into two relaxed slabs, with the film still strained.", "shortest_distance_across_A": "The shortest distance between an atom of the substrate and one of the film.", "interface_dipole_eV": "How far joining raises the film's levels against the substrate's, from where a common vacuum level puts them."}, "search": ["the learned potential PET-MAD, with D3's dispersion, relaxed 32 placings, and has a work of separation of 1.28 J/m² for this one", "InN ends, before relaxing and in one cell of its face, in InN, InN at 1.0 Å", "LaYO₃ ends, before relaxing and in one cell of its face, in La, O₂ at 0.4 Å, O at 0.9 Å, Y₂ at 1.5 Å"], "other_endings": [], "bonding": "shortest distance across 2.07 Å (O–In, the film's atom first); contacts within 1.17 times their covalent radii and 0.7 Å of both atoms' shortest: O–In 3.3 per nm² at 2.07–2.13 Å, La–N 1.6 per nm² at 2.40 Å, Y–N 1.6 per nm² at 2.69 Å", "structure": {"cell_A": [[0.0, 5.723, 0.0], [-10.621, 0.0, 0.0], [0.0, 0.0, 57.6]], "symbols": "In N In N In N In N In N In N In N In N In N In N In N In N In N In N In N In N In N In N In N In N In N In N In N In N In N In N In N In N In N In N In N In N In N In N In N In N In N In N In N In N In N In N In N In N In N In N In N In N La O O O Y Y O O La O O La O O Y Y O O La O O La O O Y Y O O La O O La O O Y Y O O La O O La O O Y Y O O La O O La O O Y Y O O La O O La O O Y Y O O La O O La O O Y Y O O O La", "substrate_atoms": 96, "positions_from_the_learned_potential_A": [[-5.31, 5.55, 7.11], [-5.31, 3.54, 6.83], [-7.08, 2.88, 7.76], [-7.08, 0.72, 7.84], [-3.54, 5.71, 9.94], [-3.54, 3.56, 9.87], [-5.31, 2.89, 10.89], [-5.31, 0.71, 10.9], [-5.31, 0.01, 12.95], [-5.31, 3.57, 12.95], [-7.08, 2.87, 13.97], [-7.08, 0.7, 13.97], [-3.54, 0.01, 16.01], [-3.54, 3.57, 16.01], [-5.31, 2.87, 17.03], [-5.31, 0.7, 17.03], [-5.31, 0.01, 19.08], [-5.31, 3.57, 19.08], [-7.08, 2.87, 20.1], [-7.08, 0.7, 20.1], [-3.54, 0.01, 22.14], [-3.54, 3.57, 22.14], [-5.31, 2.87, 23.17], [-5.31, 0.7, 23.17], [-5.33, 0.01, 25.22], [-5.32, 3.56, 25.24], [-7.1, 2.87, 26.25], [-7.1, 0.7, 26.29], [-3.62, 5.7, 28.36], [-3.54, 3.53, 28.36], [-5.34, 2.66, 29.06], [-5.4, 0.62, 29.42], [-1.77, 5.55, 7.11], [-1.77, 3.54, 6.83], [-3.54, 2.88, 7.76], [-3.54, 0.72, 7.84], [-0.0, 5.71, 9.94], [-0.0, 3.56, 9.87], [-1.77, 2.89, 10.89], [-1.77, 0.71, 10.9], [-1.77, 0.01, 12.95], [-1.77, 3.57, 12.95], [-3.54, 2.87, 13.97], [-3.54, 0.7, 13.97], [-0.0, 0.01, 16.01], [-0.0, 3.57, 16.01], [-1.77, 2.87, 17.03], [-1.77, 0.7, 17.03], [-1.77, 0.01, 19.08], [-1.77, 3.57, 19.08], [-3.54, 2.87, 20.1], [-3.54, 0.7, 20.1], [-0.0, 0.01, 22.14], [-0.0, 3.57, 22.14], [-1.77, 2.87, 23.17], [-1.77, 0.7, 23.17], [-1.8, 0.02, 25.22], [-1.78, 3.57, 25.22], [-3.55, 2.85, 26.21], [-3.58, 0.68, 26.27], [-10.46, 0.01, 28.12], [-10.52, 3.58, 28.16], [-1.65, 2.74, 29.01], [-1.7, 0.6, 28.98], [-8.85, 5.55, 7.11], [-8.85, 3.54, 6.83], [-0.0, 2.88, 7.76], [-0.0, 0.72, 7.84], [-7.08, 5.71, 9.94], [-7.08, 3.56, 9.87], [-8.85, 2.89, 10.89], [-8.85, 0.71, 10.9], [-8.85, 0.01, 12.95], [-8.85, 3.57, 12.95], [-10.62, 2.87, 13.97], [-10.62, 0.7, 13.97], [-7.08, 0.01, 16.01], [-7.08, 3.57, 16.01], [-8.85, 2.87, 17.03], [-8.85, 0.7, 17.03], [-8.85, 0.01, 19.08], [-8.85, 3.57, 19.08], [-10.62, 2.87, 20.1], [-10.62, 0.7, 20.1], [-7.08, 0.01, 22.14], [-7.08, 3.57, 22.14], [-8.85, 2.87, 23.17], [-8.85, 0.7, 23.17], [-8.8, 0.01, 25.17], [-8.81, 3.58, 25.19], [-10.59, 2.87, 26.14], [-10.58, 0.72, 26.12], [-7.15, 0.03, 28.37], [-7.1, 3.57, 28.33], [-8.9, 2.88, 29.38], [-8.89, 0.73, 29.55], [-2.25, 3.03, 50.77], [-4.32, 2.12, 50.44], [-2.55, 5.16, 50.36], [-0.06, 3.75, 50.06], [-0.6, 0.03, 49.37], [-5.93, 3.01, 49.33], [-1.88, 1.86, 48.81], [-9.41, 0.88, 48.46], [-3.91, 0.39, 48.59], [-7.56, 3.91, 48.17], [-6.11, 1.3, 48.13], [-9.77, 3.07, 48.0], [-4.46, 3.83, 47.99], [-1.3, 4.85, 47.57], [-2.48, 3.05, 46.94], [-7.77, 0.13, 47.11], [-3.69, 1.31, 46.38], [-0.51, 2.34, 46.03], [-5.89, 2.92, 45.99], [-9.35, 4.83, 45.83], [-7.98, 1.88, 45.65], [-0.84, 0.08, 45.46], [-6.23, 5.17, 45.46], [-3.02, 4.16, 45.14], [-4.24, 0.19, 44.52], [-9.55, 3.05, 44.52], [-5.47, 1.94, 43.9], [-2.27, 0.92, 43.57], [-7.61, 0.3, 43.55], [-0.53, 4.12, 43.35], [-9.76, 1.27, 43.2], [-2.67, 3.17, 43.01], [-8.01, 3.78, 42.98], [-4.82, 4.81, 42.65], [-6.04, 3.05, 42.04], [-0.73, 0.19, 42.04], [-7.26, 1.28, 41.42], [-4.07, 2.32, 41.09], [-9.41, 2.93, 41.07], [-2.32, 4.83, 40.87], [-0.94, 1.97, 40.72], [-4.48, 0.07, 40.53], [-9.81, 5.18, 40.5], [-6.61, 4.16, 40.17], [-7.84, 0.19, 39.55], [-2.53, 3.05, 39.55], [-9.07, 1.94, 38.93], [-5.87, 0.92, 38.61], [-0.58, 0.3, 38.58], [-4.12, 4.12, 38.38], [-2.74, 1.27, 38.23], [-6.26, 3.17, 38.04], [-0.99, 3.78, 38.01], [-8.42, 4.81, 37.68], [-9.64, 3.05, 37.07], [-4.33, 0.19, 37.07], [-0.27, 1.32, 36.49], [-7.71, 2.29, 36.08], [-2.43, 2.92, 36.14], [-5.9, 4.71, 35.96], [-4.55, 1.93, 35.71], [-7.98, 0.01, 35.51], [-2.77, 5.19, 35.58], [-10.09, 4.26, 35.26], [-0.83, 0.15, 34.71], [-6.19, 2.98, 34.45], [-1.84, 2.03, 34.08], [-9.67, 0.77, 33.01], [-4.25, 0.23, 33.61], [-7.78, 4.26, 33.58], [-6.5, 1.04, 33.39], [-9.89, 3.18, 33.12], [-4.59, 3.77, 33.1], [-1.35, 4.62, 32.98], [-2.71, 2.98, 32.35], [-7.88, 0.02, 31.91], [-3.1, 0.91, 31.8], [-0.94, 2.72, 31.04], [-8.92, 3.95, 31.16], [-0.87, 0.3, 31.19]], "relaxed_positions_A": [[-5.31, 5.55, 7.11], [-5.31, 3.54, 6.83], [-7.08, 2.88, 7.76], [-7.08, 0.72, 7.84], [-3.54, 5.71, 9.94], [-3.54, 3.56, 9.87], [-5.31, 2.89, 10.89], [-5.31, 0.71, 10.9], [-5.31, 0.01, 12.95], [-5.31, 3.57, 12.95], [-7.08, 2.87, 13.97], [-7.08, 0.7, 13.97], [-3.54, 0.01, 16.01], [-3.54, 3.57, 16.01], [-5.31, 2.87, 17.03], [-5.31, 0.7, 17.03], [-5.31, 0.01, 19.08], [-5.31, 3.57, 19.08], [-7.08, 2.87, 20.1], [-7.08, 0.7, 20.1], [-3.54, 0.01, 22.14], [-3.54, 3.57, 22.14], [-5.31, 2.87, 23.17], [-5.31, 0.7, 23.17], [-5.33, 0.01, 25.23], [-5.32, 3.56, 25.23], [-7.09, 2.87, 26.26], [-7.1, 0.7, 26.29], [-3.61, 5.71, 28.38], [-3.55, 3.53, 28.36], [-5.35, 2.68, 29.11], [-5.39, 0.63, 29.4], [-1.77, 5.55, 7.11], [-1.77, 3.54, 6.83], [-3.54, 2.88, 7.76], [-3.54, 0.72, 7.84], [-0.0, 5.71, 9.94], [-0.0, 3.56, 9.87], [-1.77, 2.89, 10.89], [-1.77, 0.71, 10.9], [-1.77, 0.01, 12.95], [-1.77, 3.57, 12.95], [-3.54, 2.87, 13.97], [-3.54, 0.7, 13.97], [0.0, 0.01, 16.01], [0.0, 3.57, 16.01], [-1.77, 2.87, 17.03], [-1.77, 0.7, 17.03], [-1.77, 0.01, 19.08], [-1.77, 3.57, 19.08], [-3.54, 2.87, 20.1], [-3.54, 0.7, 20.1], [0.0, 0.01, 22.14], [0.0, 3.57, 22.14], [-1.77, 2.87, 23.17], [-1.77, 0.7, 23.17], [-1.8, 0.02, 25.23], [-1.79, 3.57, 25.22], [-3.55, 2.85, 26.23], [-3.58, 0.68, 26.26], [-10.46, 0.01, 28.13], [-10.52, 3.58, 28.15], [-1.66, 2.75, 29.02], [-1.69, 0.62, 28.97], [-8.85, 5.55, 7.11], [-8.85, 3.54, 6.83], [0.0, 2.88, 7.76], [-0.0, 0.72, 7.84], [-7.08, 5.71, 9.94], [-7.08, 3.56, 9.87], [-8.85, 2.89, 10.89], [-8.85, 0.71, 10.9], [-8.85, 0.01, 12.95], [-8.85, 3.57, 12.95], [-10.62, 2.87, 13.97], [-10.62, 0.7, 13.97], [-7.08, 0.01, 16.01], [-7.08, 3.57, 16.01], [-8.85, 2.87, 17.03], [-8.85, 0.7, 17.03], [-8.85, 0.01, 19.08], [-8.85, 3.57, 19.08], [-10.62, 2.87, 20.1], [-10.62, 0.7, 20.1], [-7.08, 0.01, 22.14], [-7.08, 3.57, 22.14], [-8.85, 2.87, 23.17], [-8.85, 0.7, 23.17], [-8.8, 0.01, 25.18], [-8.81, 3.58, 25.19], [-10.58, 2.87, 26.14], [-10.58, 0.72, 26.12], [-7.16, 0.02, 28.38], [-7.11, 3.57, 28.33], [-8.9, 2.88, 29.38], [-8.89, 0.73, 29.55], [-2.26, 3.04, 50.79], [-4.32, 2.13, 50.46], [-2.56, 5.17, 50.38], [-0.06, 3.76, 50.08], [-0.6, 0.03, 49.39], [-5.93, 3.01, 49.35], [-1.88, 1.87, 48.83], [-9.41, 0.88, 48.48], [-3.91, 0.4, 48.61], [-7.56, 3.92, 48.18], [-6.11, 1.31, 48.15], [-9.77, 3.08, 48.02], [-4.46, 3.84, 48.0], [-1.3, 4.86, 47.59], [-2.48, 3.06, 46.96], [-7.77, 0.14, 47.13], [-3.69, 1.31, 46.4], [-0.52, 2.34, 46.05], [-5.9, 2.93, 46.01], [-9.35, 4.84, 45.85], [-7.99, 1.88, 45.67], [-0.84, 0.09, 45.48], [-6.23, 5.17, 45.48], [-3.02, 4.16, 45.16], [-4.25, 0.2, 44.54], [-9.56, 3.05, 44.54], [-5.47, 1.95, 43.92], [-2.28, 0.93, 43.59], [-7.61, 0.31, 43.56], [-0.53, 4.13, 43.37], [-9.76, 1.28, 43.22], [-2.67, 3.18, 43.03], [-8.02, 3.79, 43.0], [-4.82, 4.82, 42.67], [-6.04, 3.06, 42.06], [-0.73, 0.19, 42.05], [-7.26, 1.29, 41.44], [-4.07, 2.32, 41.11], [-9.42, 2.94, 41.08], [-2.32, 4.83, 40.89], [-0.94, 1.98, 40.74], [-4.48, 0.08, 40.54], [-9.81, 5.18, 40.52], [-6.62, 4.16, 40.19], [-7.84, 0.2, 39.57], [-2.53, 3.05, 39.57], [-9.07, 1.95, 38.95], [-5.88, 0.93, 38.62], [-0.59, 0.31, 38.6], [-4.13, 4.13, 38.4], [-2.74, 1.28, 38.25], [-6.27, 3.18, 38.06], [-0.99, 3.79, 38.03], [-8.42, 4.82, 37.7], [-9.64, 3.06, 37.09], [-4.33, 0.19, 37.08], [-0.24, 1.33, 36.48], [-7.72, 2.31, 36.07], [-2.43, 2.93, 36.16], [-5.88, 4.73, 35.94], [-4.56, 1.94, 35.72], [-7.98, 0.01, 35.54], [-2.78, 5.2, 35.6], [-10.13, 4.25, 35.28], [-0.85, 0.16, 34.72], [-6.2, 2.99, 34.46], [-1.83, 2.04, 34.07], [-9.69, 0.78, 33.02], [-4.26, 0.24, 33.64], [-7.79, 4.27, 33.6], [-6.5, 1.06, 33.38], [-9.91, 3.19, 33.14], [-4.61, 3.78, 33.1], [-1.38, 4.64, 32.99], [-2.73, 3.0, 32.36], [-7.88, 0.02, 31.94], [-3.11, 0.94, 31.79], [-0.97, 2.78, 31.03], [-8.88, 3.94, 31.17], [-0.89, 0.32, 31.21]], "largest_force_eV_per_A": 0.027}, "notes_on_the_results": {"warnings": ["r²SCAN all but closes InN's gap, so its edges are less sure."]}, "run_times": ["structure search with the learned potential PET-MAD and D3 (176 atoms): 385 s on 16 vCPUs (AMD EPYC).", "r²SCAN+rVV10 potentials and edges of a bulk crystal in our DFT code, 2 runs (4 to 20 atoms): 4 to 8 s each on 16 vCPUs (AMD EPYC).", "HSE06 band edges of a bulk crystal in our DFT code (4 atoms): 6 s on 16 vCPUs (AMD EPYC).", "HSE06 band edges of a bulk crystal in our DFT code (20 atoms): 29 s on 60 vCPUs (AMD EPYC).", "r²SCAN+rVV10 relaxation of a slab in our DFT code, 3 runs (80 to 176 atoms): 101 to 626 s each on 16 vCPUs (AMD EPYC, Intel Xeon).", "r²SCAN+rVV10 single point of a slab in our DFT code, 3 runs (80 to 176 atoms): 28 to 166 s each on 16 vCPUs (AMD EPYC)."]}